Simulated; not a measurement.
{"material": "P6₃/mmc Hf(10-11) on Fm-3m PbSe(100)", "family": "metals on semiconductors and insulators", "design": {"substrate": "PbSe", "film": "Hf", "fit": 1}, "method": "One abrupt interface between two stoichiometric slabs in vacuum, at 0 K, with the film strained to the substrate. Indices are on the axes of each space group's standard setting. Each crystal was relaxed beforehand in r²SCAN+rVV10 in VASP. The learned potential PET-MAD ranked its faces and endings, and with D3 chose the arrangement, and but for magnetic metals and some other magnets set the film's thinning and inner displacements and each slab's far face, which DFT holds as they are. r²SCAN+rVV10 in our DFT code (PAW, 480 eV, dipole correction) relaxed up to 6 Å on each side of the interface, and the same atoms of each slab alone, for up to three pairs of endings. The values are those of the pair with the highest work of separation less the cost of its two cuts, which is the potential's less what the bare slabs gain in DFT. Band edges are those of the unstrained bulk crystals in HSE06, plus any spin–orbit shift, lined up by the atoms' potentials in each slab's middle, and followed to the interface along any field there. The spin–orbit shifts of PbSe are HSE06's own, on that build. They're how far the whole zone's edges move, against the mean potential, when the coupling is turned on.", "check_against_measurements": {"summary": "The barriers were compared with published measurements on 249 pairs, whatever face was measured and with a pair's two barriers related by its measured gap, and were 0.45 eV off for electrons and 0.53 for holes (root mean square), with the largest misses on wide gaps. Their differences between two substrates under one metal beat predicting none, though for electrons only narrowly without the gaps of over 5 eV, but those between two metals on one substrate didn't: they were 0.44 eV off against 0.38, though 70% of those measured at 0.2 eV or more had the right sign. The works were compared with those of 62 pairs, mostly from liquid drops on ceramics or glass and then raised by 28% (the median by which the solid metals' calculated surface energies exceed their liquids' measured surface tensions), and were 0.76 J/m² too high on average, most of all on nitrides, SiC and diamond, and their differences were worse than predicting none (1.04 against 0.54 J/m²). The dipole is unchecked. Where two metals' barriers were calculated to differ by 0.65 eV or more, the measured difference was typically a third of that, so a ranking of metals is the calculation's, and may not hold in real contacts. The 25 electron barriers that were calculated at 0.6 eV or less, with 1.5 eV or more for holes, were 0.5 eV too low on average. About a fifth of the library was added after this comparison: most of its magnets, ordered alloys and semimetals, every crystal of over 24 atoms, and those with Pr, Nd or a noble gas. Eleven electron barriers with those metals, seven of them Cr's, were then 0.77 eV off, or 0.43 without Cr on BN, which was 2.2 eV too low. Three more were stopped unfinished.", "properties": {"electron barrier": {"bar": "missed, with an error in a change of substrate of 0.63 eV, against a bar of 0.40 and 1.31 for predicting no change", "least_change_taken_as_resolved": "0.65 eV"}, "hole barrier": {"bar": "missed, with an error in a change of substrate of 0.80 eV, against a bar of 0.40 and 1.71 for predicting no change", "least_change_taken_as_resolved": "0.8 eV"}}, "failed": {"a barrier's change between two metals on one substrate": "an error of 0.44 eV, against a bar of 0.40 and 0.38 for predicting no change", "work of separation": "an error in a change of 1.04 J/m², against a bar of 0.45 and 0.54 for predicting no change"}}, "known_limit": "Against measurements of liquid metals on crystals with a gap, this method's works of separation did worse than predicting no change. They are those of ideal, clean faces, and can be many times the measured ones, above all on diamond, SiC and nitrides. Our DFT code often warns that a k-mesh, which is shifted off Γ, lacks the crystal's symmetry. For 107 bulk crystals with that warning, the HSE06 gaps were within 0.1 eV of VASP's. Its effect on the slabs is untested.", "warnings": ["Nothing tests how far the two crystals would react in time, or whether this interface could be grown. Other faces, endings or oxygen contents can give very different values."], "caution": "Some of these results are doubtful; see the notes after them.", "substrate": {"formula": "PbSe", "space_group": "Fm-3m", "lattice_lengths_A": [6.145, 6.145, 6.145], "face": "(100)", "cells_in_the_ending": 1, "outer_planes_before_relaxing": "PbSe, PbSe at 3.1 Å", "on_the_relaxed_bare_face": "each element's outermost atom lies at a depth of 0.0 Å for Se and 0.1 Å for Pb", "hse06_gap_eV": 0.15, "r2scan_rvv10_gap_without_spin_orbit_coupling_eV": 0.57, "spin_orbit_coupling_included": true, "bare_ionisation_energy_eV": 4.52, "bare_electron_affinity_eV": 4.36}, "film": {"formula": "Hf", "space_group": "P6_3/mmc", "lattice_lengths_A": [3.183, 3.183, 5.022], "face": "(10-11)", "cells_in_the_ending": 1, "outer_planes_before_relaxing": "Hf, Hf at 0.4 Å, Hf at 2.4 Å, Hf at 2.8 Å", "note": "The lattice lengths are the unstrained crystal's, and the bare levels the strained film's.", "bare_work_function_eV": 3.92}, "fit": "3 cells of Hf(10-11) on 3 of PbSe(100), with [2-1-1-3] along [001], in 56.6 Å² and 78 atoms; the film is strained by +4.6% and −1.0% in the plane and −1.3% along its normal", "values": {"electron_barrier_eV": 0.03, "hole_barrier_eV": 0.13, "work_of_separation_J_per_m2": 2.71, "shortest_distance_across_A": 2.65, "interface_dipole_eV": -0.47}, "standard_errors": {"electron_barrier_eV": 0.2, "hole_barrier_eV": 0.2, "interface_dipole_eV": 0.2}, "definitions": {"electron_barrier_eV": "The substrate's conduction edge less the Fermi level.", "hole_barrier_eV": "The Fermi level less the substrate's valence edge.", "work_of_separation_J_per_m2": "The energy to part the interface into two relaxed slabs, with the film still strained.", "shortest_distance_across_A": "The shortest distance between an atom of the substrate and one of the film.", "interface_dipole_eV": "How far joining raises the film's levels against the substrate's, from where a common vacuum level puts them.", "standard_errors": "Rough allowances for tied endings, a field in a slab, charge in r²SCAN's bands or a semimetal's gap on the k-mesh. They aren't statistical, and leave out the method's own error."}, "search": ["the learned potential PET-MAD, with D3's dispersion, relaxed 32 placings, and has a work of separation of 2.73 J/m² for this one", "PbSe ends, before relaxing and in one cell of its face, in PbSe, PbSe at 3.1 Å", "Hf ends, before relaxing and in one cell of its face, in Hf, Hf at 0.4 Å, Hf at 2.4 Å, Hf at 2.8 Å"], "other_endings": [], "bonding": "shortest distance across 2.65 Å (Hf–Se, the film's atom first); contacts within 1.17 times their covalent radii and 0.7 Å of both atoms' shortest: Hf–Se 17.7 per nm² at 2.65–2.95 Å, Hf–Pb 12.4 per nm² at 3.24–3.35 Å", "structure": {"cell_A": [[4.345, 4.345, 0.0], [-8.69, 4.345, 0.0], [0.0, 0.0, 48.0]], "symbols": "Pb Se Pb Se Pb Se Pb Se Pb Se Pb Se Pb Se Pb Se Pb Se Pb Se Pb Se Pb Se Pb Se Pb Se Pb Se Pb Se Pb Se Pb Se Pb Se Pb Se Pb Se Pb Se Pb Se Pb Se Hf Hf Hf Hf Hf Hf Hf Hf Hf Hf Hf Hf Hf Hf Hf Hf Hf Hf Hf Hf Hf Hf Hf Hf Hf Hf Hf Hf Hf Hf", "substrate_atoms": 48, "positions_from_the_learned_potential_A": [[-2.18, 6.52, 7.13], [-4.35, 4.34, 7.11], [-4.35, 4.34, 10.01], [-2.18, 6.51, 10.02], [-2.17, 6.52, 13.22], [-4.35, 4.35, 13.22], [-4.35, 4.35, 16.29], [-2.17, 6.52, 16.29], [-2.17, 6.52, 19.36], [-4.35, 4.35, 19.36], [-4.35, 4.35, 22.44], [-2.17, 6.52, 22.44], [-2.18, 6.45, 25.49], [-4.32, 4.38, 25.37], [-2.42, 5.73, 28.81], [-4.38, 3.16, 29.12], [2.17, 2.17, 7.13], [-4.35, 8.68, 7.11], [4.34, 4.34, 10.01], [2.17, 2.17, 10.02], [2.17, 2.17, 13.22], [0.0, 0.0, 13.22], [0.0, 0.0, 16.29], [2.17, 2.17, 16.29], [2.17, 2.17, 19.36], [0.0, 0.0, 19.36], [0.0, 0.0, 22.44], [2.17, 2.17, 22.44], [-6.55, 6.47, 25.39], [4.31, 4.33, 25.42], [-5.51, 6.2, 28.51], [-8.07, 4.5, 29.57], [-2.18, 2.17, 7.13], [-0.0, 4.34, 7.11], [-0.0, 4.34, 10.01], [-2.18, 2.17, 10.02], [-2.17, 2.17, 13.22], [0.0, 4.35, 13.22], [0.0, 4.35, 16.29], [-2.17, 2.17, 16.29], [-2.17, 2.17, 19.36], [0.0, 4.35, 19.36], [0.0, 4.35, 22.44], [-2.17, 2.17, 22.44], [-2.13, 2.13, 25.44], [-0.02, 4.37, 25.38], [-1.17, 2.82, 28.76], [1.47, 4.3, 29.15], [-4.39, 8.45, 40.89], [-5.97, 5.78, 40.5], [0.35, 1.84, 38.67], [3.08, 3.49, 38.18], [-6.45, 5.44, 36.22], [-0.83, 1.25, 35.8], [2.7, 3.21, 33.8], [-7.66, 4.83, 33.51], [-1.25, 0.91, 31.42], [1.43, 2.52, 31.13], [-1.49, 2.66, 40.89], [1.28, 4.34, 40.5], [-1.1, 4.74, 38.67], [-2.71, 2.04, 38.18], [0.79, 3.99, 36.22], [-2.28, 4.14, 35.8], [-3.1, 1.75, 33.75], [-0.4, 3.39, 33.38], [-2.7, 3.81, 31.43], [-0.1, 5.47, 30.96], [-2.94, 5.56, 40.89], [-4.52, 2.89, 40.5], [-2.54, 7.63, 38.67], [-4.16, 4.93, 38.18], [-5.0, 2.55, 36.22], [-3.73, 7.04, 35.8], [-4.54, 4.67, 33.81], [-1.83, 6.3, 33.38], [-4.15, 6.71, 31.44], [-5.85, 4.12, 31.1]], "relaxed_positions_A": [[-2.18, 6.52, 7.13], [-4.35, 4.34, 7.11], [-4.35, 4.34, 10.01], [-2.18, 6.51, 10.02], [-2.17, 6.52, 13.22], [-4.35, 4.35, 13.22], [-4.35, 4.35, 16.29], [-2.17, 6.52, 16.29], [-2.17, 6.52, 19.36], [-4.35, 4.35, 19.36], [-4.35, 4.35, 22.44], [-2.17, 6.52, 22.44], [-2.22, 6.52, 25.42], [-4.36, 4.37, 25.41], [-2.41, 5.7, 28.82], [-4.37, 3.12, 29.13], [2.17, 2.17, 7.13], [-4.35, 8.68, 7.11], [4.34, 4.34, 10.01], [2.17, 2.17, 10.02], [2.17, 2.17, 13.22], [0.0, 0.0, 13.22], [0.0, 0.0, 16.29], [2.17, 2.17, 16.29], [2.17, 2.17, 19.36], [0.0, 0.0, 19.36], [0.0, 0.0, 22.44], [2.17, 2.17, 22.44], [-6.62, 6.52, 25.34], [4.3, 4.33, 25.45], [-5.52, 6.15, 28.46], [-8.02, 4.51, 29.53], [-2.18, 2.17, 7.13], [-0.0, 4.34, 7.11], [-0.0, 4.34, 10.01], [-2.18, 2.17, 10.02], [-2.17, 2.17, 13.22], [0.0, 4.35, 13.22], [0.0, 4.35, 16.29], [-2.17, 2.17, 16.29], [-2.17, 2.17, 19.36], [0.0, 4.35, 19.36], [0.0, 4.35, 22.44], [-2.17, 2.17, 22.44], [-2.25, 2.14, 25.39], [-0.02, 4.37, 25.4], [-1.1, 2.84, 28.73], [1.51, 4.26, 29.14], [-4.35, 8.47, 40.89], [-5.93, 5.8, 40.5], [0.39, 1.86, 38.67], [3.12, 3.5, 38.19], [-6.41, 5.46, 36.22], [-0.79, 1.26, 35.8], [2.73, 3.2, 33.81], [-7.61, 4.84, 33.5], [-1.23, 0.91, 31.41], [1.45, 2.49, 31.15], [-1.46, 2.68, 40.89], [1.31, 4.35, 40.5], [-1.06, 4.75, 38.67], [-2.67, 2.05, 38.19], [0.83, 4.01, 36.22], [-2.24, 4.16, 35.8], [-3.06, 1.77, 33.77], [-0.34, 3.4, 33.41], [-2.67, 3.81, 31.44], [-0.04, 5.45, 31.01], [-2.9, 5.58, 40.89], [-4.48, 2.91, 40.5], [-2.51, 7.65, 38.67], [-4.12, 4.95, 38.19], [-4.97, 2.56, 36.22], [-3.69, 7.06, 35.8], [-4.51, 4.69, 33.81], [-1.78, 6.31, 33.41], [-4.08, 6.72, 31.43], [-5.82, 4.11, 31.12]], "largest_force_eV_per_A": 0.041}, "notes_on_the_results": {"warnings": ["Spin–orbit coupling may close or invert PbSe's gap, so its edges may be out by a few tenths of an eV.", "The Fermi level has reached r²SCAN's own valence band, whose carriers hold it back, so the barriers are less sure. The edges are read just behind the relaxed atoms.", "The joined cell has rearranged, moving an atom of Se in PbSe by 4.1 Å, and another search could end elsewhere.", "The comparison with measurements had no search of the whole zone, and took every spin–orbit shift from r²SCAN, so it doesn't test how the edges of PbSe are found here."]}, "run_times": ["structure search with the learned potential PET-MAD and D3 (78 atoms): 101 s on 16 vCPUs (AMD EPYC).", "r²SCAN+rVV10 potentials and edges of a bulk crystal in our DFT code (2 atoms): 4 s on 16 vCPUs (AMD EPYC).", "HSE06 band edges of a bulk crystal in our DFT code (2 atoms): 6 s on 16 vCPUs (AMD EPYC).", "r²SCAN+rVV10 relaxation of a slab in our DFT code, 3 runs (30 to 78 atoms): 38 to 314 s each on 16 vCPUs (AMD EPYC).", "r²SCAN+rVV10 single point of a slab in our DFT code, 3 runs (30 to 78 atoms): 133 to 279 s each on 16 vCPUs (AMD EPYC, Intel Xeon).", "HSE06 band edges of PbSe, at listed points and over the zone, in our DFT code (2 atoms): 9 s on 16 vCPUs (Intel Xeon).", "HSE06 band edges of PbSe over the zone, without and with spin–orbit coupling, each started from r²SCAN, in our DFT code (2 atoms): 41 s on 16 vCPUs (Intel Xeon)."]}